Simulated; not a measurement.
{"property": "segregation of a dopant, solute or vacancy to a planar fault", "host": "WSi2", "host_structure": "C11b", "fault": "stacking fault on (1 1 0), with a shift of 1/4[1 -1 1]", "guest": "O on a site of Si", "series": ["Guests on sites of Si at the stacking fault on (1 1 0), with a shift of 1/4[1 -1 1] in C11b WSi2"], "definition": "A segregation energy is that of the cell with the guest at a site, less that with it at the reference, 12.5 Å from the fault's middle. A negative one means that the fault binds the guest.", "method": "r²SCAN, with plane waves and PAW, in a fixed periodic cell of 132 sites, in which the faults lie 25 Å apart and the guest 9.0 Å from its images. The learned potential PET-MAD, which knows no charge, relaxed 15 starts, with the guest or its neighbours pushed off each site. r²SCAN relaxed every atom, from each ideal site and from a form off it, keeping each start's symmetry. The plane waves faded out smoothly about a cutoff of 540 eV, with Gaussian smearing of 0.2 eV, and energies are taken to zero width. It was relaxed on 3×3×1 k-points, and its energy is on 8×8×2. The DFT code's search for lower electronic states ran on each final structure, on the coarser mesh, and included magnetic ones. PBEsol and RPBE repeated the main sites as single points on r²SCAN's structures, at 510 and 510 eV. The structures were scaled by 0.999 for PBEsol and 1.011 for RPBE, which brings the pure host to that functional's own volume. There is no spin–orbit coupling, and no vibration or temperature. Neighbours are listed out to 3.15 Å, or to 1.22 times the nearest one's distance if that is more.", "known_errors": "These segregation energies haven't been checked against measurements. Wider or longer cells, or denser k-meshes, moved the energies of ten substitutional solutes in nonmagnetic elemental metals by 0.005 eV (5%) on average, and at most by 0.02. Larger cells weren't tried in compounds. A search with three times the starts and no symmetry changed one of 13 cases drawn at random, none of them an interstitial, by over 0.01 eV. That was Ni in TiN, by 0.06, which can leave its site in several directions. A metal's expansion is an estimate, corrected by the finer mesh's stress and a guessed stiffness, and can differ by 0.05 Å from its relaxed structure's.", "doubts": ["Some of these results are doubtful; see the notes after them."], "segregation_energy_on_the_site_nearest_the_fault's_middle_eV": {"r2SCAN": -0.648, "PBEsol": -0.548, "RPBE": -0.538}, "agreement": "The methods agree on the sign. They span 0.11, or 19% of their mean size.", "sites": [{"height_ang": 1.11, "segregation_energy_eV": {"r2SCAN": -0.648, "PBEsol": -0.548, "RPBE": -0.538}, "r2SCAN": {"without_the_guest": {"neighbours_ang": "2 Si at 2.577, 2 W at 2.591, 2 W at 2.609, 1 Si at 2.612, 1 Si at 2.622, 1 Si at 2.634, 1 W at 2.636", "bader_charge_e": -0.04}, "neighbours_ang": "1 Si at 1.715, 1 W at 2.067, 1 W at 2.227, 1 W at 2.257, 1 Si at 2.829, 1 Si at 2.932, 1 Si at 3.004", "move_off_the_site_ang": 1.14, "bader_charge_e": -1.46, "segregation_on_the_coarser_mesh_eV": -0.645}}, {"height_ang": -3.38, "segregation_energy_eV": {"r2SCAN": -0.413, "PBEsol": -0.325, "RPBE": -0.34}, "r2SCAN": {"without_the_guest": {"neighbours_ang": "1 Si at 2.577, 2 W at 2.603, 3 W at 2.612, 1 Si at 2.612, 1 Si at 2.625, 2 Si at 2.632", "bader_charge_e": -0.04}, "neighbours_ang": "1 Si at 1.673, 1 W at 2.196, 1 W at 2.261, 1 Si at 2.585, 1 Si at 2.619, 1 Si at 2.679, 1 Si at 2.694", "move_off_the_site_ang": 1.09, "bader_charge_e": -1.5, "segregation_on_the_coarser_mesh_eV": -0.392}}, {"height_ang": -5.65, "segregation_energy_eV": {"r2SCAN": -0.072}, "r2SCAN": {"without_the_guest": {"neighbours_ang": "1 Si at 2.570, 3 W at 2.608, 2 W at 2.617, 4 Si at 2.631", "bader_charge_e": -0.03}, "neighbours_ang": "1 Si at 1.734, 1 W at 2.239, 1 W at 2.284, 1 Si at 2.502, 1 Si at 2.526, 1 Si at 2.803, 1 Si at 2.809, 1 Si at 3.079, 1 Si at 3.095, 1 W at 3.105, 1 W at 3.120", "move_off_the_site_ang": 0.91, "bader_charge_e": -1.44, "segregation_on_the_coarser_mesh_eV": -0.066}}, {"height_ang": -10.19, "segregation_energy_eV": {"r2SCAN": 0.107}, "r2SCAN": {"without_the_guest": {"neighbours_ang": "1 Si at 2.577, 5 W at 2.612, 4 Si at 2.629", "bader_charge_e": -0.04}, "neighbours_ang": "1 Si at 1.835, 1 Si at 1.872, 1 W at 2.083, 1 Si at 2.753, 1 Si at 2.762, 1 Si at 2.826, 1 W at 2.859, 1 W at 2.938", "move_off_the_site_ang": 0.9, "bader_charge_e": -1.54, "segregation_on_the_coarser_mesh_eV": 0.16}}, {"height_ang": 12.46, "role": "the reference", "stands_at_eV": 0.0, "r2SCAN": {"without_the_guest": {"neighbours_ang": "1 Si at 2.577, 5 W at 2.612, 4 Si at 2.628", "bader_charge_e": -0.04}, "neighbours_ang": "1 Si at 1.742, 1 W at 2.243, 1 W at 2.287, 2 Si at 2.518, 2 Si at 2.810, 1 Si at 3.072, 2 W at 3.094, 1 Si at 3.098", "move_off_the_site_ang": 0.89, "bader_charge_e": -1.43}}], "relaxation_volume_at_the_reference_from_the_cell's_pressure_r2SCAN_ang3": 0.1, "clean_fault_r2SCAN": {"energy_mJ_per_m2": 518, "expansion_along_the_normal_ang": -0.06, "volume_for_each_site_ang3": 13.38}, "perfect_crystal_r2SCAN": {"space_group": "I4/mmm (139)", "unstrained_cell_to_which_the_indices_refer": {"a_ang": 3.211, "b_ang": 3.211, "c_ang": 7.804, "alpha": 90.0, "beta": 90.0, "gamma": 90.0}, "bulk_modulus_at_fixed_shape_and_sites_GPa": 237}, "structures_r2SCAN": {"about": "The atoms are those nearest the guest, in Å from it, with z along the fault's normal.", "cell_ang": [[9.029, 0.0, 0.0], [4.46, 7.85, 0.0], [-2.257, 0.0, 24.918]], "at_a_height_of_1.11_ang": ["O 0.000 0.000 0.000", "Si -0.074 1.666 0.402", "W 0.002 0.207 -2.056", "W -2.200 0.213 0.276", "W 2.232 0.222 0.248", "Si 1.142 -0.469 2.545", "Si -1.153 0.843 2.561", "Si 0.007 -2.356 -1.863", "Si -2.214 -1.141 -1.954", "Si -2.136 -2.364 0.275", "Si 2.158 -2.350 0.258", "Si 2.298 -1.145 -1.967", "W -1.146 -1.760 2.603", "Si 2.224 1.551 -1.963", "Si -2.285 1.546 -1.966", "Si 0.007 2.797 -1.940", "W 1.115 2.176 2.533", "Si 2.235 2.833 0.262", "Si -2.267 2.836 0.258", "W 0.025 -3.763 0.251", "Si 1.107 -3.029 2.480", "Si -3.381 -0.444 2.531", "Si 3.370 0.851 2.525", "Si -1.109 -0.457 -4.237", "Si -1.155 3.499 2.536", "Si 1.136 0.865 -4.244", "Si -4.482 -1.104 0.287", "W 1.154 -1.751 -4.217", "Si 4.450 1.566 0.270", "W -3.413 2.165 2.511"], "at_the_reference": ["O 0.000 0.000 0.000", "Si 1.477 -0.923 0.001", "W 1.475 1.690 0.002", "W -0.769 -2.154 0.001", "Si 0.315 0.989 -2.291", "Si 0.315 0.990 2.294", "Si 0.312 -1.606 -2.283", "Si 0.312 -1.606 2.286", "Si -0.821 2.960 0.002", "W -1.968 -0.330 -2.363", "W -1.968 -0.330 2.365", "Si -2.978 -0.851 0.001", "W 2.573 -0.301 -2.269", "W 2.573 -0.300 2.272", "W -3.126 1.708 0.002", "Si -1.934 2.258 -2.212", "Si -1.935 2.259 2.215", "Si 3.705 0.342 0.001", "Si 1.463 -3.533 0.001", "Si 2.556 2.316 -2.255", "Si 2.555 2.316 2.258", "Si -1.905 -2.906 -2.269", "Si -1.905 -2.906 2.272", "W 0.301 3.615 -2.280", "W 0.301 3.616 2.284", "Si 2.616 -2.919 -2.262", "Si 2.616 -2.918 2.265", "Si -0.822 0.345 -4.556", "Si -0.823 0.345 4.559", "Si -3.028 -3.573 0.001"]}, "notes_on_the_results": {"doubts": ["The two farthest sites differ by 0.107 eV, or 17% of the largest energy near the fault, so the reference is that uncertain.", "The guest lies 0.89 Å off its site at the reference, and not every direction was tried at each site. "]}, "run_times": ["r²SCAN relaxation of the perfect crystal, in the DFT code (3 atoms): 45 s on 8 vCPUs (AMD EPYC).", "a search of a boundary's structures on the learned potential PET-MAD (33 atoms): 40 s on 16 vCPUs (Intel Xeon).", "r²SCAN relaxation of a fault, with single points of it and of the perfect crystal, in the DFT code (33 atoms): 418 s on 16 vCPUs (AMD EPYC).", "a search of a guest's sites and forms on the learned potential PET-MAD (132 atoms): 161 s on 16 vCPUs (AMD EPYC).", "r²SCAN runs of the wide cell without a guest, in the DFT code, 2 runs (132 atoms): 252 to 256 s each on 16 vCPUs (AMD EPYC).", "r²SCAN relaxation and single point of a guest at one site, in the DFT code, 10 runs (132 atoms): 1,030 to 1,945 s each on 16 vCPUs (AMD EPYC, Intel Xeon).", "PBEsol search for the perfect crystal's volume, in the DFT code (3 atoms): 11 s on 8 vCPUs (AMD EPYC).", "PBEsol single points on r²SCAN's structures, in the DFT code, 3 runs (132 atoms): 721 to 762 s each on 16 vCPUs (AMD EPYC).", "RPBE search for the perfect crystal's volume, in the DFT code (3 atoms): 21 s on 8 vCPUs (AMD EPYC).", "RPBE single points on r²SCAN's structures, in the DFT code, 3 runs (132 atoms): 452 to 828 s each on 16 vCPUs (AMD EPYC)."]}